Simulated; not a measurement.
{"formula": "Ba4Sb2O", "space_group": "I4mm", "property": "Bader charges", "method": {"name": "r²SCAN+rVV10, with Bader's analysis of the density", "program": "our DFT code", "known_error": "In our tests on over 100 crystals, our DFT code's and VASP's mean charges of an element differed by 0.01 e in the median, and by about 0.3 e at most, in perchlorates, where our DFT code's match a calculation with all the electrons."}, "notes": ["Sites are numbered by element in the order of the structure's list, and are given only where an element's atoms differ by 0.05 e or more.", "A Bader charge is not an oxidation state: in a salt it's usually smaller, and in an alloy it also counts how the atoms share the space.", "Our own script averages the atoms' charges, and gives any maximum of the density on a bond between two like atoms of a non-metal or metalloid to those atoms.", "The values leave out spin–orbit coupling.", "The remaining notes are on the crystal's structure and ground state.", "Without spin–orbit coupling, a narrow gap in r²SCAN+rVV10 of a compound of Sb, Te, Hg or Tl can be too wide as well as too narrow.", "With spin–orbit coupling a gap in r²SCAN+rVV10 is usually too narrow, so it needn't be nearer the real one than the gap without."], "structure": {"cell": {"a": 5.221, "c": 18.496}, "sites": [["Ba", "2a", 0, 0, 0], ["Ba", "2a", 0, 0, 0.3454], ["Ba", "4b", 0, 0.5, 0.1652], ["Sb", "2a", 0, 0, 0.5298], ["Sb", "2a", 0, 0, 0.8033], ["O", "2a", 0, 0, 0.1463]], "relaxed_in": "r²SCAN+rVV10", "starting_structure": "a guess, made by putting other elements into another crystal's structure, and relaxing or resizing it with learned potentials"}, "values": {"mean_charges_e": {"Ba": 1.32, "Sb": -1.91, "O": -1.47}, "charges_of_unlike_sites_e": {"Ba1": 1.36, "Ba2": 1.32, "Ba3": 1.3}, "mean_basin_volumes_Å3": {"Ba": 29.5, "Sb": 58.5, "O": 17.1}}, "ground_state": {"method": "r²SCAN+rVV10", "program": "our DFT code", "energy_above_hull_meV_per_atom": 0, "magnetic_order": "none"}, "run_times": {"this_property": ["Our DFT code, r²SCAN+rVV10 single point with Bader charges (7 atoms, 147 k-points): 27 s on 4 vCPUs (AMD EPYC)."]}}